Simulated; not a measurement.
{"step": "BBB* → B2* + B*", "face": "NiSi₂(111)", "method": "r²SCAN+rVV10 single points in two plane-wave PAW programs, our DFT code and VASP 6.6.1 (at 600 eV, mostly on its GW or hard potentials, with real-space projectors and from a rough start in RPBE), on a saddle and the minima on its two sides, as rev-vdW-DF2 made them from a learned potential's path. They share the slab of 108 atoms, the k-mesh and the smearing. Both values are without spin, so that they can be compared. rev-vdW-DF2 found no moment at the saddle, though r²SCAN may have a lower, magnetic state. The minima needn't be the lowest states of the reactants and products, and a star marks what is adsorbed. This tests the programs, and says nothing of the functional's own error.", "bonded": {"before": "B to 2 Ni and 2 Si; B to 1 Ni and 2 Si (×2)", "top": "B to 2 Ni and 2 Si; B to 1 Ni and 2 Si (×2)", "after": "B to 3 Ni and 3 Si; B to 1 Ni and 1 Si; B to 1 Ni and 2 Si"}, "top_above_the_minimum_before_it_eV": {"our DFT code": 0.771, "VASP": 0.758, "difference": "0.013 eV, 1.7% of their mean size"}, "top_above_the_minimum_after_it_eV": {"our DFT code": 0.446, "VASP": 0.452, "difference": "0.006 eV, 1.3% of their mean size"}, "run_times": ["r²SCAN+rVV10 single point on a slab in our DFT code, with a search for lower electronic states, 3 runs (111 atoms): 217 to 802 s each on 16 vCPUs (Intel Xeon)."]}